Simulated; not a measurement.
{"series": "O replaced by 2 X (5.3 per nm², or 7/3 for each (1×1) cell of the unreconstructed face), on bare monoclinic ZrO₂(-111)", "what_changes": "the halogen X", "about": "These values are gathered from the members' own records, and the series may have further members that aren't given here. A pair of members is compared in the methods that have both. The methods disagree on it if two put it in opposite orders, each by more than any stated margin, and it's otherwise too close to tell if one is within that margin. Signs are counted likewise. A percentage is null where the mean size is within the margin. Agreement between methods doesn't show that they're right.", "quantities": [{"quantity": "the mean energy of O(surface) + 2 HX(g) → 2 X(surface) + H₂O(g), in eV", "methods_and_checks": ["r²SCAN+rVV10, on the lowest structures that a search on learned potentials and DFT's relaxations found. A mean or a change counts from the starting surface. RPBE, rev-vdW-DF2 and HSE06 are single points on the r²SCAN+rVV10 structures and lattice, and of those only rev-vdW-DF2 has dispersion. The cell keeps the untreated lattice, so a modified layer can be strained. Energies have no zero-point, thermal or spin–orbit terms, and none is a barrier. These values haven't been checked against measurements."], "members": [{"member": "F", "note": "Back bonds broken in the cell, besides those of the atoms that were exchanged: 0. Added atoms that lie beneath a neighbour: 2.", "r²SCAN+rVV10": -2.06, "RPBE": -1.47, "rev-vdW-DF2": -1.8, "HSE06": -1.79}, {"member": "Cl", "note": "Back bonds broken in the cell, besides those of the atoms that were exchanged: 1. Added atoms that lie beneath a neighbour: 4. Atoms other than H, N, O, S and halogens that lie over 1.2 Å from the starting places that they best match: 1 Zr (up to 5.7 Å; 1 lifted by over 1.5 Å, and at most 3.9).", "r²SCAN+rVV10": -1.16, "RPBE": -0.48, "rev-vdW-DF2": -0.99, "HSE06": -0.92}, {"member": "Br", "note": "Back bonds broken in the cell, besides those of the atoms that were exchanged: 4. Added atoms that lie beneath a neighbour: 1. Atoms other than H, N, O, S and halogens that lie over 1.2 Å from the starting places that they best match: 2 Zr (up to 5.0 Å; 2 lifted by over 1.5 Å, and at most 3.4).", "r²SCAN+rVV10": -1.07, "RPBE": -0.32, "rev-vdW-DF2": -0.87, "HSE06": -0.77}], "agreement": {"margin": 0.03, "all methods": {"on_each_member's_sign": {"agree": 3, "disagree": 0}, "on_each_pair's_order": {"agree": 3, "disagree": 0}}, "RPBE against r²SCAN+rVV10": {"on_each_member's_sign": {"agree": 3, "disagree": 0}, "on_each_pair's_order": {"agree": 3, "disagree": 0}, "mean_difference": 0.673, "mean_absolute_difference_as_percent_of_the_mean_size": 47.1, "mean_absolute_difference_in_changes_between_members_as_percent_of_their_mean_size": 16.2}, "rev-vdW-DF2 against r²SCAN+rVV10": {"on_each_member's_sign": {"agree": 3, "disagree": 0}, "on_each_pair's_order": {"agree": 3, "disagree": 0}, "mean_difference": 0.21, "mean_absolute_difference_as_percent_of_the_mean_size": 14.7, "mean_absolute_difference_in_changes_between_members_as_percent_of_their_mean_size": 9.1}, "HSE06 against r²SCAN+rVV10": {"on_each_member's_sign": {"agree": 3, "disagree": 0}, "on_each_pair's_order": {"agree": 3, "disagree": 0}, "mean_difference": 0.27, "mean_absolute_difference_as_percent_of_the_mean_size": 18.9, "mean_absolute_difference_in_changes_between_members_as_percent_of_their_mean_size": 6.1}}}, {"quantity": "the rise of the vacuum level over the slab's inside, in eV", "methods_and_checks": ["r²SCAN+rVV10, on the lowest structures that a search on learned potentials and DFT's relaxations found. A mean or a change counts from the starting surface. RPBE, rev-vdW-DF2 and HSE06 are single points on the r²SCAN+rVV10 structures and lattice, and of those only rev-vdW-DF2 has dispersion. The cell keeps the untreated lattice, so a modified layer can be strained. Energies have no zero-point, thermal or spin–orbit terms, and none is a barrier. These values haven't been checked against measurements. A rebuilt layer's shift of levels depends on the structure that its search ended in, which all the methods share. In 76 such layers a second search moved it by a mean 22% (0.24 eV) in r²SCAN+rVV10, and by up to 2 eV, with a change of sign. It moved 78 plain overlayers' shifts by a mean 4%, and seven of those by 0.05 to 0.5 eV."], "members": [{"member": "F", "r²SCAN+rVV10": 1.85, "RPBE": 1.78, "rev-vdW-DF2": 1.74, "HSE06": 1.98}, {"member": "Cl", "r²SCAN+rVV10": 2.31, "RPBE": 2.28, "rev-vdW-DF2": 2.12, "HSE06": 2.4}, {"member": "Br", "r²SCAN+rVV10": 1.68, "RPBE": 1.64, "rev-vdW-DF2": 1.48, "HSE06": 1.71}], "agreement": {"margin": 0.03, "all methods": {"on_each_member's_sign": {"agree": 3, "disagree": 0}, "on_each_pair's_order": {"agree": 3, "disagree": 0}}, "RPBE against r²SCAN+rVV10": {"on_each_member's_sign": {"agree": 3, "disagree": 0}, "on_each_pair's_order": {"agree": 3, "disagree": 0}, "mean_difference": -0.0467, "mean_absolute_difference_as_percent_of_the_mean_size": 2.4, "mean_absolute_difference_in_changes_between_members_as_percent_of_their_mean_size": 6.3}, "rev-vdW-DF2 against r²SCAN+rVV10": {"on_each_member's_sign": {"agree": 3, "disagree": 0}, "on_each_pair's_order": {"agree": 3, "disagree": 0}, "mean_difference": -0.167, "mean_absolute_difference_as_percent_of_the_mean_size": 8.6, "mean_absolute_difference_in_changes_between_members_as_percent_of_their_mean_size": 14.3}, "HSE06 against r²SCAN+rVV10": {"on_each_member's_sign": {"agree": 3, "disagree": 0}, "on_each_pair's_order": {"agree": 3, "disagree": 0}, "mean_difference": 0.0833, "mean_absolute_difference_as_percent_of_the_mean_size": 4.3, "mean_absolute_difference_in_changes_between_members_as_percent_of_their_mean_size": 15.9}}}, {"quantity": "the energy to take off ZrX₄(g), in eV", "methods_and_checks": ["r²SCAN+rVV10. Each value is one local removal from the lowest structure that a search found, with ligands from within 5 Å. What stays behind was only relaxed, so a value is an upper bound, and can jump by several eV between members with the atom that was within reach and how well its hole heals. All the methods share those structures, so their agreement doesn't make such a jump a trend in etching. None has been checked against a measurement. RPBE, rev-vdW-DF2 and HSE06 are single points on the r²SCAN+rVV10 structures and lattice, and of those only rev-vdW-DF2 has dispersion. The cell keeps the untreated lattice, so a modified layer can be strained. Energies have no zero-point, thermal or spin–orbit terms, and none is a barrier."], "members": [{"member": "F", "note": "Bonds cut: 5 Zr–O and 7 Zr–F. It had 2 of its 4 ligands, but by the net change it left 1 of those behind, and took 3 from other atoms.", "r²SCAN+rVV10": 4.7, "RPBE": 1.83, "rev-vdW-DF2": 3.83, "HSE06": 3.54}, {"member": "Cl", "note": "Bonds cut: 3 Zr–Cl. It had 4 of its 4 ligands already.", "r²SCAN+rVV10": 1.33, "RPBE": -0.27, "rev-vdW-DF2": 1.07, "HSE06": 0.55}, {"member": "Br", "note": "Bonds cut: 1 Zr–O and 5 Zr–Br. It had 4 of its 4 ligands, but by the net change it left 1 of those behind, and took 1 from other atoms.", "r²SCAN+rVV10": 2.65, "RPBE": -0.13, "rev-vdW-DF2": 2.23, "HSE06": 1.29}], "agreement": {"margin": 0.03, "all methods": {"on_each_member's_sign": {"agree": 1, "disagree": 2}, "on_each_pair's_order": {"agree": 3, "disagree": 0}}, "RPBE against r²SCAN+rVV10": {"on_each_member's_sign": {"agree": 1, "disagree": 2}, "on_each_pair's_order": {"agree": 3, "disagree": 0}, "mean_difference": -2.42, "mean_absolute_difference_as_percent_of_the_mean_size": 83.5, "mean_absolute_difference_in_changes_between_members_as_percent_of_their_mean_size": 37.7}, "rev-vdW-DF2 against r²SCAN+rVV10": {"on_each_member's_sign": {"agree": 3, "disagree": 0}, "on_each_pair's_order": {"agree": 3, "disagree": 0}, "mean_difference": -0.517, "mean_absolute_difference_as_percent_of_the_mean_size": 17.9, "mean_absolute_difference_in_changes_between_members_as_percent_of_their_mean_size": 18.1}, "HSE06 against r²SCAN+rVV10": {"on_each_member's_sign": {"agree": 3, "disagree": 0}, "on_each_pair's_order": {"agree": 3, "disagree": 0}, "mean_difference": -1.1, "mean_absolute_difference_as_percent_of_the_mean_size": 38.0, "mean_absolute_difference_in_changes_between_members_as_percent_of_their_mean_size": 17.2}}}]}